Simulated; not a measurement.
{"property": "segregation of a dopant, solute or vacancy to a planar fault", "host": "Si", "host_structure": "diamond-cubic", "fault": "coherent twin boundary on (1 1 1)", "guest": "Hf on a site of Si, neutral", "series": ["Guests on sites of Si at the coherent twin boundary on (1 1 1) in diamond-cubic Si"], "definition": "A segregation energy is that of the cell with the guest at a site, less that with it at the reference, 8.2 Å from the fault's middle. A negative one means that the fault binds the guest. The record is for this charge alone, which needn't be the stable one.", "method": "r²SCAN in VASP 6.6.1, with plane waves and PAW, in a fixed periodic cell of 288 sites, in which the faults lie 19 Å apart and the guest 13.3 Å from its images. The learned potential PET-MAD, which knows no charge, relaxed 24 starts, with the guest or its neighbours pushed off each site. r²SCAN relaxed every atom, from each ideal site and from a form off it, and from six pushes of the guest or a neighbour, shaken and without symmetry. It took the PAW files Si and Hf_sv_GW, and our own optimiser moved the atoms. Any Bader charges are critic2's, on VASP's grid, and any moments are within the PAW spheres. The plane waves had a cutoff of 390 eV, with Gaussian smearing of 0.01 eV, and energies are taken to zero width. The k-mesh was 2×2×1, shifted off Γ. Each final structure was run with and without spin, unless it had closed shells and a gap of over 0.4 eV, and the lower state kept. HSE06 and PBEsol repeated the main sites as single points on r²SCAN's structures, at 390 and 390 eV. The structures were scaled by 0.999 for PBEsol, which brings the pure host to that functional's own volume. HSE06 began from r²SCAN's spin, at the one k-point (¼, ¼, ¼) and with a coarser grid for the orbitals, and its energies add r²SCAN's change from those to its own mesh and grid. There is no spin–orbit coupling, and no vibration or temperature. Neighbours are listed out to 2.87 Å, or to 1.22 times the nearest one's distance if that is more. The clean fault's and the perfect crystal's values are from smaller cells, with their own meshes and cutoffs.", "known_errors": "No segregation energy has been checked against a measurement. Wider or longer cells moved ten guests' energies by 0.003 eV (3%) on average, and at most by 0.019. A search with about three times the starts, and harder shakes, changed one of 32 cases drawn at random by over 0.01 eV: an interstitial H, by 0.08. None of those guests had a lone pair. Any checks and tests that are quoted were made in another program, our DFT code, on like cells. On 33 cases in semiconductors, the two programs' segregation energies differed on average by 0.005 eV (2%) in r²SCAN and 0.004 (2%) in HSE06, and at most by 0.04 of 1.5 eV.", "doubts": ["Some of these results are doubtful; see the notes after them."], "segregation_energy_on_the_site_nearest_the_fault's_middle_eV": {"r2SCAN": -0.047, "HSE06": -0.047, "PBEsol": -0.041}, "agreement": "The methods agree on the sign. They span 0.006, or 13% of their mean size.", "lowest_site_near_the_fault": {"height_ang": -1.97, "segregation_energy_eV": {"r2SCAN": -0.431, "HSE06": -0.347, "PBEsol": -0.731}}, "sites": [{"height_ang": -1.19, "segregation_energy_eV": {"r2SCAN": -0.047, "HSE06": -0.047, "PBEsol": -0.041}, "r2SCAN": {"without_the_guest": {"stacking": "hexagonal", "neighbours_ang": "3 Si at 2.356, 1 Si at 2.374"}, "neighbours_ang": "1 Si at 2.574, 3 Si at 2.587", "move_off_the_site_ang": 0.03, "bader_charge_e": 1.5, "gap_on_a_mesh_that_misses_the_band_edges_eV": 1.03}}, {"height_ang": -1.97, "segregation_energy_eV": {"r2SCAN": -0.431, "HSE06": -0.347, "PBEsol": -0.731}, "r2SCAN": {"without_the_guest": {"stacking": "cubic", "neighbours_ang": "4 Si at 2.356"}, "neighbours_ang": "3 Si at 2.538, 1 Si at 2.842, 1 Si at 2.909, 1 Si at 3.094", "move_off_the_site_ang": 1.0, "bader_charge_e": 1.4, "gap_on_a_mesh_that_misses_the_band_edges_eV": 0.97}}, {"height_ang": -4.33, "segregation_energy_eV": {"r2SCAN": 0.01}, "r2SCAN": {"without_the_guest": {"stacking": "cubic", "neighbours_ang": "4 Si at 2.355"}, "neighbours_ang": "4 Si at 2.581", "move_off_the_site_ang": 0.01, "bader_charge_e": 1.5, "gap_on_a_mesh_that_misses_the_band_edges_eV": 1.03}}, {"height_ang": -5.11, "segregation_energy_eV": {"r2SCAN": 0.014}, "r2SCAN": {"without_the_guest": {"stacking": "cubic", "neighbours_ang": "4 Si at 2.355"}, "neighbours_ang": "3 Si at 2.582, 1 Si at 2.587", "move_off_the_site_ang": 0.0, "bader_charge_e": 1.5, "gap_on_a_mesh_that_misses_the_band_edges_eV": 1.0}}, {"height_ang": -7.47, "segregation_energy_eV": {"r2SCAN": 0.002}, "r2SCAN": {"without_the_guest": {"stacking": "cubic", "neighbours_ang": "4 Si at 2.355"}, "neighbours_ang": "4 Si at 2.583", "move_off_the_site_ang": 0.01, "bader_charge_e": 1.5, "gap_on_a_mesh_that_misses_the_band_edges_eV": 1.01}}, {"height_ang": 8.25, "role": "the reference", "stands_at_eV": 0.0, "r2SCAN": {"without_the_guest": {"stacking": "cubic", "neighbours_ang": "4 Si at 2.355"}, "neighbours_ang": "4 Si at 2.583", "move_off_the_site_ang": 0.01, "bader_charge_e": 1.5, "gap_on_a_mesh_that_misses_the_band_edges_eV": 1.01}}], "change_in_the_fault's_energy_for_each_percent_of_those_sites_mJ_per_m2": {"about": "It's an estimate for dilute guests spread at random, with no segregation. One part sums the energies on the 8 atomic planes of Si nearest the fault, and is uncertain by about 0.5, from the reference alone. The other is from the fault's own stress, as each per cent changes the lattice by +0.242%, taken as alike along all axes.", "r2SCAN": -9.7, "its_parts": {"from_the_sites": -11.3, "from_the_lattice": 1.6}}, "relaxation_volume_at_the_reference_from_the_cell's_pressure_r2SCAN_ang3": 14.6, "clean_fault_r2SCAN": {"energy_mJ_per_m2": 19.0, "expansion_along_the_normal_ang": 0.017, "volume_for_each_site_ang3": 20.14}, "perfect_crystal_r2SCAN": {"space_group": "Fd-3m (227)", "unstrained_cell_to_which_the_indices_refer": {"a_ang": 5.44, "b_ang": 5.44, "c_ang": 5.44, "alpha": 90.0, "beta": 90.0, "gamma": 90.0}, "bulk_modulus_at_fixed_shape_and_sites_GPa": 98, "unstrained_gap_on_its_own_denser_mesh_eV": 0.78}, "structures_r2SCAN": {"about": "The atoms are those nearest the guest, in Å from it, with z along the fault's normal.", "cell_ang": [[11.54, -6.663, 0.0], [0.0, 13.325, 0.0], [0.0, 0.0, 37.723]], "at_a_height_of_-1.19_ang": ["Hf 0.000 0.000 0.000", "Si -0.002 -0.001 2.574", "Si 2.098 1.212 -0.903", "Si -0.002 -2.424 -0.903", "Si -2.100 1.210 -0.902", "Si 3.894 -0.001 -0.029", "Si 1.946 3.373 -0.029", "Si -1.950 3.373 -0.029", "Si -1.950 -3.374 -0.029", "Si 1.947 -3.376 -0.029", "Si -3.898 -0.002 -0.029", "Si 1.954 1.128 3.183", "Si -0.001 -2.260 3.183", "Si -1.958 1.129 3.183", "Si 1.948 1.125 -3.232", "Si -0.002 -2.253 -3.231", "Si -1.953 1.125 -3.231"], "at_the_reference": ["Hf 0.000 0.000 0.000", "Si 2.105 1.214 -0.878", "Si -0.001 -2.430 -0.876", "Si -2.105 1.213 -0.877", "Si -0.001 -0.002 2.585", "Si 1.946 3.375 -0.007", "Si -1.947 3.375 -0.007", "Si 3.897 -0.004 -0.007", "Si -3.897 -0.005 -0.006", "Si -1.951 -3.375 -0.007", "Si 1.950 -3.375 -0.007", "Si 0.000 2.256 3.184", "Si -1.955 -1.130 3.184", "Si 1.954 -1.130 3.184", "Si 1.949 1.124 -3.206", "Si 0.000 -2.252 -3.205", "Si -1.950 1.124 -3.206"]}, "notes_on_the_results": {"doubts": ["The lowest form found isn't the same at every site, so a lower one may have been missed at some.", "Every method takes the structures that r²SCAN prefers. At one or more sites, PBEsol probably prefers another form, so from its own lowest structures its energies would differ."]}, "run_times": ["r²SCAN relaxation of the perfect crystal, in VASP (2 atoms): 40 s on 16 vCPUs (AMD EPYC).", "r²SCAN relaxation of a fault, with single points of it and of the perfect crystal, in VASP (24 atoms): 175 s on 32 vCPUs (Intel Xeon).", "a search of a guest's sites and forms on the learned potential PET-MAD (288 atoms): 111 s on 16 vCPUs (AMD EPYC).", "r²SCAN runs of the wide cell without a guest, in VASP, 2 runs (288 atoms): 840 to 2,987 s each on 32 vCPUs (AMD EPYC).", "r²SCAN relaxation and single point of a guest at one site, in VASP, 48 runs (288 atoms): 3,575 to 21,817 s each on 32 vCPUs (AMD EPYC, Intel Xeon).", "HSE06 single points on r²SCAN's structures, in VASP, 3 runs (288 atoms): 6,198 to 8,310 s each on 32 vCPUs (AMD EPYC).", "PBEsol search for the perfect crystal's volume, in VASP (2 atoms): 10 s on 16 vCPUs (Intel Xeon).", "PBEsol single points on r²SCAN's structures, in VASP, 3 runs (288 atoms): 882 to 1,836 s each on 32 vCPUs (AMD EPYC)."]}